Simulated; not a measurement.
{"reaction": "MoHCp(CO)3 + Al(CH3)3 → Mo(CH3)Cp(CO)3 + AlH(CH3)2", "what": "Exchange of ligands in the gas: H on Mo changes places with CH3 on the Al of Al(CH3)3.", "abbreviations": {"Cp": "cyclopentadienyl, C5H5"}, "about": "One reaction of two uncharged molecules in the gas. The first is a precursor for atomic layer or chemical vapour deposition, a fragment of one or the product of its earlier exchanges, and the other a co-reactant, etchant, by-product or radical that it may meet. Such reactions run where doses overlap, and are only analogues of those on a surface. The reaction was listed by rule, so the same pair may react faster in another way, and its molecules may never have been made. Each is taken as a monomer, though some, such as BH3 and many of Al's, dimerise. Formulas show which atoms are joined, and no multiple bonds.", "method": {"program": "PySCF 2.15.1, in Gaussian basis sets with density fitting. Elements beyond Kr have scalar-relativistic core potentials, and lighter ones no relativity.", "search": "The learned potential OrbMol-v2 searched each molecule's shapes, conformers and spins. It sought the path from random guesses with the bonds half made, and by drawing the free molecules together, and followed each saddle down on both sides. Isomers of one complex are taken to interconvert freely.", "structures": "The lowest few forms of each molecule and the lowest path's saddles were relaxed in ωB97X-D3(BJ), in def2-TZVP with def2-SVP on C and H. So were that path's intermediates, and the reactants' complex and the deepest one where the potential binds them by over 34 kJ/mol, in one whole spin. That functional also gave the harmonic vibrations (by finite differences), the dipoles, the Mayer bond orders and the Hirshfeld charges, whose free atoms are spherical, spin-restricted Hartree–Fock ones.", "energies": "Single points on those structures in def2-TZVPD, with no counterpoise correction. ωB97M-V is the main method, and each molecule has the spin that is lowest in it. Open shells are unrestricted, and so is a singlet saddle, pair's complex or molecule with a partly filled d shell, where ωB97X-D3(BJ) finds that lower. Those states were tested for stability only in that functional, from which the others start. The d⁰ molecules of Cr, Ru and Os were tested too, unless a doubt says otherwise, but are taken as open shells only where all four functionals prefer that by 8 kJ/mol or more, since exact exchange favours it. Other singlet molecules are restricted and untested. r²SCAN has no exact exchange, and usually puts barriers too low. Spin–orbit coupling is left out, but for the levels of free O, OH and halogen atoms, which are from separate first-order PBE0 runs in our DFT code.", "thermal_terms": "Ideal gases at 1 bar, of rigid rotors with unscaled harmonic vibrations, each in one conformer. The entropy of modes under about 100 cm⁻¹ is damped by Grimme's formula. All the methods share these terms.", "rates": "Transition-state theory from the free reactants over each saddle, with Eckart's tunnelling. That is in series with their meeting, as hard spheres 5 Å across, and with the products' parting, by detailed balance with such a meeting (or for a single product, with its falling apart at kT/h). They're forward rates, in the limit of high pressure, with any complex in a steady state. An error of 10 kJ/mol changes one eightfold at 300 °C. The shared entropies' error can be tenfold too, and isn't in the spread."}, "known_errors": ["Against measurements on small molecules, ωB97M-V missed three of our five marks. Its reaction enthalpies are off by 7 kJ/mol on average (8%) in 27 cases with no transition metal, which passed, and by 20 (24%) in 14 with one, which missed. Its 16 rates of abstraction are off threefold on average, which passed. Its 12 other rates are off twentyfold, and their changes between like cases by 106%, which missed. The worst are its only two of transition metals: Ti(NMe2)4 with NH3 is ten million times too slow, for no known reason, and Fe(CO)4 with H2, which changes spin, 20,000 times too fast. Its 20 activation energies are off by 7 kJ/mol (42%), which missed. In that order CCSD(T), which lacks that Ti case, is off by 6%, 16%, elevenfold, eightfold and 21%. Four more cases have no calculated rate. Nearly all the rates are of silanes and germanes, and none is of Mo, W, Ru, Rh or Ir, nor of an exchange between centres, a silylation, an addition to an oxo or a transfer of O.", "In 47 random cases with a rate, most of them small, a separate search from other random starts gave one over ten times higher in 1 (2%), by 300,000 times, and over ten times lower in 2.", "DFT refines only the potential's lowest saddle for a stage, unless that fails. "], "molecules": {"MoHCp(CO)3": {"spin": "singlet", "reacting_bonds": ["Mo–H 1.70 Å, order 0.72"], "charges_e": ["Mo +0.30"], "dipole_D": 3.69, "symmetry_number": 1}, "Al(CH3)3": {"spin": "singlet", "reacting_bonds": ["Al–C 1.96 Å, order 1.05"], "dipole_D": 0.01, "symmetry_number": 6}, "Mo(CH3)Cp(CO)3": {"spin": "singlet", "reacting_bonds": ["Mo–C 2.29 Å, order 0.96"], "charges_e": ["Mo +0.35"], "dipole_D": 3.49, "symmetry_number": 1}, "AlH(CH3)2": {"spin": "singlet", "reacting_bonds": ["Al–H 1.59 Å, order 0.94"], "charges_e": ["Al +0.55"], "dipole_D": 0.75, "symmetry_number": 2}}, "reaction_enthalpy_at_298_K_kJ_mol": {"ωB97M-V": 82.6, "PW6B95-D3(BJ)": 80.1, "PBE0-D3(BJ)": 85.6, "r²SCAN-D4": 83.3, "range": "5.5 kJ/mol, 7% of their mean size", "signs": "agree"}, "of_which_zero_point_kJ_mol": 2.6, "reaction_entropy_at_298_K_J_mol_K": -6.9, "ωB97M-V_reaction_free_energy_at_1_bar_kJ_mol": {"100 °C": 84.8, "200 °C": 85.1, "300 °C": 85.2, "400 °C": 85.3}, "paths": [{"whole_spin": "singlet", "tries": 208, "path": "The lowest found. A lower one may exist.", "stages": [{"saddle_between": "the reactants' complex and the products' complex, by descents in DFT", "imaginary_mode_cm-1": "317i", "enthalpy_over_the_free_reactants_at_298_K_kJ_mol": {"ωB97M-V": 167.7, "PW6B95-D3(BJ)": 154.1, "PBE0-D3(BJ)": 169.1, "r²SCAN-D4": 165.4, "range": "15.0 kJ/mol, 9% of their mean size", "signs": "agree"}, "of_which_zero_point_kJ_mol": 5.2, "entropy_at_298_K_J_mol_K": -196.1, "parting": ["Mo–H 2.49 Å, order 0.22", "Al–C 2.13 Å, order 0.54"], "forming": ["Mo–C 2.80 Å, order 0.44", "Al–H 1.61 Å, order 0.67"], "other_bonds_between_the_two": ["Mo–Al 3.03 Å, order 0.18"], "charge_on_the_first_reactants_atoms_e": 0.3, "structure_Å": "Mo 0.00 0.00 0.00; C -2.24 0.36 0.09; H -2.69 0.74 1.01; C -2.02 -1.00 -0.23; H -2.28 -1.86 0.39; C -1.46 -1.06 -1.55; H -1.19 -1.96 -2.10; C -1.39 0.27 -2.04; H -0.98 0.57 -3.01; C -1.81 1.15 -1.03; H -1.87 2.24 -1.11; C 0.57 1.79 0.81; O 0.83 2.78 1.29; C -0.14 -0.35 1.90; O -0.28 -0.57 3.02; C 1.08 -1.71 0.16; O 1.67 -2.68 0.27; H 1.01 -0.03 -2.27; Al 2.14 1.06 -1.87; C 1.53 2.94 -2.00; H 0.47 3.12 -1.72; H 2.14 3.62 -1.37; H 1.65 3.29 -3.04; C 3.83 0.67 -2.82; H 3.76 0.92 -3.89; H 4.67 1.27 -2.41; H 4.13 -0.39 -2.75; C 2.75 0.50 0.09; H 3.40 -0.33 -0.22; H 3.36 1.43 0.03; H 2.56 0.37 1.16"}], "lowest_complexes_found": [{"what": "the reactants' complex", "enthalpy_over_the_free_reactants_at_298_K_kJ_mol": {"ωB97M-V": -38.8, "PW6B95-D3(BJ)": -40.2, "PBE0-D3(BJ)": -37.8, "r²SCAN-D4": -34.4, "range": "5.8 kJ/mol, 15% of their mean size", "signs": "agree"}, "entropy_at_298_K_J_mol_K": -166.8, "parting": ["Mo–H 1.71 Å, order 0.66", "Al–C 1.97 Å, order 1.06"], "forming": ["Mo–C 4.10 Å, order 0.00", "Al–H 1.92 Å, order 0.15"], "charge_on_the_first_reactants_atoms_e": 0.24}]}], "rates": {"°C": [100, 200, 300, 400], "log10_rate_constant_cm3_per_molecule_and_s": {"ωB97M-V": [-40.1, -34.9, -31.4, -29.0], "PW6B95-D3(BJ)": [-38.2, -33.4, -30.2, -27.9], "PBE0-D3(BJ)": [-40.3, -35.0, -31.6, -29.1], "r²SCAN-D4": [-39.7, -34.6, -31.2, -28.8], "range": [2.1, 1.6, 1.4, 1.2]}, "ωB97M-V_log10_chance_per_collision": [-30.5, -25.4, -22.0, -19.6], "ωB97M-V_limited_at_300_°C_by": "a saddle", "ωB97M-V_tunnelling_factor_at_the_highest_saddle": [1.1, 1.0, 1.0, 1.0]}, "run_times": ["search over shapes, conformers and spins, with the learned potential OrbMol-v2, 4 runs (10 to 21 atoms): 15 to 160 s each on 4 vCPUs (AMD EPYC).", "ωB97X-D3(BJ) relaxations and vibrations, and single points in four functionals, in PySCF (18 atoms): 3,299 s on 8 vCPUs (AMD EPYC).", "ωB97X-D3(BJ) relaxations and vibrations, and single points in four functionals, in PySCF, 2 runs (10 to 13 atoms): 106 to 320 s each on 4 vCPUs (AMD EPYC).", "ωB97X-D3(BJ) relaxations and vibrations, and single points in four functionals, in PySCF (21 atoms): 2,655 s on 16 vCPUs (AMD EPYC).", "search for a reaction's path, with the learned potential OrbMol-v2, 2 runs (31 atoms): 1,330 to 2,407 s each on 16 vCPUs (AMD EPYC, Intel Xeon).", "ωB97X-D3(BJ) saddle search and vibrations, and single points in four functionals, in PySCF (31 atoms): 31,859 s on 16 vCPUs (Intel Xeon).", "ωB97X-D3(BJ) relaxation of a complex, its vibrations, and single points in four functionals, in PySCF (31 atoms): 7,215 s on 16 vCPUs (AMD EPYC)."]}